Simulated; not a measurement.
{"material": "F-43m ScPtSb(110) on P4₂/m PdS(101)", "family": "junctions of semiconductors and insulators", "design": {"substrate": "PdS", "film": "ScPtSb", "fit": 1}, "method": "One abrupt interface between two stoichiometric slabs in vacuum, at 0 K, with the film strained to the substrate. Indices are on the axes of each space group's standard setting. Each crystal was relaxed beforehand in r²SCAN+rVV10 in VASP. The learned potential PET-MAD ranked its faces and endings, and with D3 chose the arrangement, and but for magnetic metals and some other magnets set the film's thinning and inner displacements and each slab's far face, which DFT holds as they are. r²SCAN+rVV10 in our DFT code (PAW, 480 eV, dipole correction) relaxed up to 6 Å on each side of the interface, and the same atoms of each slab alone, for up to three pairs of endings. The values are those of the pair with the highest work of separation less the cost of its two cuts, which is the potential's less what the bare slabs gain in DFT. Band edges are those of the unstrained bulk crystals in HSE06, plus any spin–orbit shift from r²SCAN in VASP, lined up by the atoms' potentials in each slab's middle, and followed to the interface along any field there.", "check_against_measurements": {"summary": "The valence offsets were compared with published measurements on 103 pairs, whatever face was measured, and the conduction offsets on 40, many of them derived from measured gaps. They were 0.91 and 0.93 eV off (root mean square). Half of the valence offsets were within 0.38 eV, but 19 missed by over 1 eV, and the worst by 3.9 eV. Sorted afterwards, those with a face that is said to be made neutral by a partly filled plane, or with a warning of a field, did no better than predicting no change, and those with a gap of over 6 eV were about 1.2 eV off. The work and the dipole are unchecked. About a fifth of the library was added after this comparison: most of its magnets, ordered alloys and semimetals, every crystal of over 24 atoms, and those with Pr, Nd or a noble gas.", "properties": {"valence offset": {"bar": "missed, with a mean error in a change of 0.92 eV, against a bar of 0.35 and 1.76 for predicting no change", "least_change_taken_as_resolved": "0.95 eV"}, "conduction offset": {"bar": "missed, with a mean error in a change of 0.70 eV, against a bar of 0.35 and 1.42 for predicting no change", "least_change_taken_as_resolved": "0.95 eV"}}}, "known_limit": "Our DFT code often warns that a k-mesh, which is shifted off Γ, lacks the crystal's symmetry. For 107 bulk crystals with that warning, the HSE06 gaps were within 0.1 eV of VASP's. Its effect on the slabs is untested.", "warnings": ["Nothing tests how far the two crystals would react in time, or whether this interface could be grown. Other faces, endings or oxygen contents can give very different values."], "caution": "Some of these results are doubtful; see the notes after them.", "substrate": {"formula": "PdS", "space_group": "P4_2/m", "lattice_lengths_A": [6.448, 6.448, 6.615], "face": "(101)", "cells_in_the_ending": 1, "outer_planes_before_relaxing": "PdS₂, Pd₂ at 1.0 Å, Pd₂S₂ at 2.1 Å, S₂ at 2.3 Å (the cut goes through a plane of Pd₂S₂, and leaves it partly filled, with PdS₂)", "on_the_relaxed_bare_face": "each element's outermost atom lies at a depth of 0.0 Å for S and 0.1 Å for Pd", "hse06_gap_eV": 0.88, "r2scan_rvv10_gap_without_spin_orbit_coupling_eV": 0.17, "spin_orbit_coupling_included": true, "bare_ionisation_energy_eV": 6.29, "bare_electron_affinity_eV": 5.4}, "film": {"formula": "ScPtSb", "space_group": "F-43m", "lattice_lengths_A": [6.338, 6.338, 6.338], "face": "(110)", "cells_in_the_ending": 1, "outer_planes_before_relaxing": "ScPtSb, ScPtSb at 2.2 Å", "on_the_relaxed_bare_face": "each element's outermost atom lies at a depth of 0.0 Å for Sb, 0.3 Å for Sc and 0.4 Å for Pt", "note": "The lattice lengths are the unstrained crystal's, and the bare levels the strained film's.", "hse06_gap_eV": 0.78, "r2scan_rvv10_gap_without_spin_orbit_coupling_eV": 0.75, "spin_orbit_coupling_included": true, "bare_ionisation_energy_eV": 4.09, "bare_electron_affinity_eV": 3.32}, "fit": "2 cells of ScPtSb(110) on 1 of PdS(101), with [001] along [010], in 59.6 Å² and 140 atoms; the film is strained by +3.1% and +1.7% in the plane and −1.7% along its normal", "values": {"valence_offset_eV": 1.07, "conduction_offset_eV": 0.96, "work_of_separation_J_per_m2": 2.22, "shortest_distance_across_A": 2.51, "interface_dipole_eV": -1.13, "alignment": "a broken gap (type III), with the lower conduction edge in PdS and the higher valence edge in ScPtSb"}, "standard_errors": {"valence_offset_eV": 0.2, "conduction_offset_eV": 0.2, "interface_dipole_eV": 0.2}, "definitions": {"valence_offset_eV": "The film's valence edge less the substrate's.", "conduction_offset_eV": "The film's conduction edge less the substrate's.", "work_of_separation_J_per_m2": "The energy to part the interface into two relaxed slabs, with the film still strained.", "shortest_distance_across_A": "The shortest distance between an atom of the substrate and one of the film.", "interface_dipole_eV": "How far joining raises the film's levels against the substrate's, from where a common vacuum level puts them.", "standard_errors": "Rough allowances for tied endings, a field in a slab, charge in r²SCAN's bands or a semimetal's gap on the k-mesh. They aren't statistical, and leave out the method's own error."}, "search": ["the learned potential PET-MAD, with D3's dispersion, relaxed 32 placings of 2 pairs of endings, and has a work of separation of 2.39 J/m² for this one", "PdS ends, before relaxing and in one cell of its face, in PdS₂, Pd₂ at 1.0 Å, Pd₂S₂ at 2.1 Å, S₂ at 2.3 Å (the cut goes through a plane of Pd₂S₂, and leaves it partly filled, with PdS₂)", "ScPtSb ends, before relaxing and in one cell of its face, in ScPtSb, ScPtSb at 2.2 Å"], "other_endings": ["in the same DFT with PdS ending in PdS, S at 0.3 Å, Pd₂ at 1.3 Å, PdS₂ at 2.2 Å (the cut goes through a plane of Pd₂S₂, and leaves it partly filled, with PdS), which ranks 0.42 J/m² behind: valence offset +1.07 eV, conduction offset +0.96 eV, dipole −1.71 eV and work of separation 1.79 J/m², with a bare ionisation energy of 6.87 eV for PdS and Pt–S nearest across (its joined cell's furthest atom, of Pd, moved 1.84 Å; less sure, for charge in r²SCAN's own bands, a rearranged joined cell and the start of a reaction or of mixing)"], "bonding": "shortest distance across 2.51 Å (Sb–Pd, the film's atom first); contacts within 1.17 times their covalent radii and 0.7 Å of both atoms' shortest: Sb–Pd 3.4 per nm² at 2.51–2.71 Å, Pt–S 3.4 per nm² at 2.51–2.68 Å, Sc–S 8.4 per nm² at 2.52–2.91 Å, Pt–Pd 3.4 per nm² at 2.78–2.82 Å, Sc–Pd 3.4 per nm² at 2.91–3.01 Å", "structure": {"cell_A": [[6.448, 0.0, 0.0], [0.0, 9.238, 0.0], [0.0, 0.0, 57.6]], "symbols": "Pd S S Pd Pd S S Pd Pd S S Pd Pd S S Pd Pd S S Pd Pd S S Pd Pd S S Pd Pd S S Pd Pd S S Pd Pd S S Pd Pd S S Pd Pd S S Pd Pd S S Pd Pd S S Pd Pd S S Pd Pd S S Pd Pd S S Pd Pd S S Pd Pd S S Pd Pd S S Pd Sc Pt Sb Sc Pt Sb Sc Pt Sb Sc Pt Sb Sc Pt Sb Sc Pt Sb Sc Pt Sb Sc Pt Sb Sc Pt Sb Sc Pt Sb Sc Pt Sb Sc Pt Sb Sc Pt Sb Sc Pt Sb Sc Pt Sb Sc Pt Sb Sc Pt Sb Sc Pt Sb Sc Pt Sb Sc Pt Sb", "substrate_atoms": 80, "positions_from_the_learned_potential_A": [[1.66, 7.71, 6.97], [1.9, 0.77, 6.91], [1.38, 5.47, 6.95], [0.05, 1.61, 7.99], [3.03, 4.19, 7.97], [5.17, 7.11, 8.61], [4.44, 2.47, 8.7], [3.27, 0.49, 8.81], [6.4, 5.14, 8.78], [2.02, 7.82, 9.16], [1.23, 3.23, 9.04], [3.46, 6.21, 9.99], [6.43, 8.53, 10.04], [5.22, 4.88, 10.77], [4.45, 0.27, 10.8], [4.76, 2.59, 11.02], [1.67, 2.89, 11.31], [1.99, 5.21, 11.53], [1.25, 0.6, 11.54], [0.0, 6.16, 12.32], [3.02, 8.5, 12.35], [5.2, 2.31, 13.3], [4.46, 6.93, 13.31], [3.22, 4.97, 13.47], [0.0, 0.36, 13.47], [1.98, 3.02, 13.64], [1.25, 7.64, 13.64], [3.43, 1.45, 14.59], [0.0, 3.79, 14.63], [5.2, 0.14, 15.42], [4.46, 4.76, 15.42], [4.79, 7.08, 15.64], [1.66, 7.37, 15.93], [1.98, 0.45, 16.14], [1.25, 5.08, 16.15], [0.0, 1.42, 16.94], [3.02, 3.76, 16.97], [5.2, 6.81, 17.92], [4.46, 2.19, 17.93], [3.22, 0.24, 18.09], [0.0, 4.86, 18.09], [1.98, 7.52, 18.26], [1.25, 2.91, 18.26], [3.43, 5.95, 19.21], [0.0, 8.29, 19.25], [5.2, 4.64, 20.04], [4.46, 0.02, 20.04], [4.79, 2.35, 20.26], [1.66, 2.63, 20.54], [1.98, 4.95, 20.76], [1.25, 0.34, 20.76], [0.0, 5.92, 21.55], [3.02, 8.27, 21.59], [5.2, 2.07, 22.54], [4.46, 6.69, 22.54], [3.22, 4.74, 22.71], [0.0, 0.12, 22.71], [1.98, 2.78, 22.87], [1.25, 7.41, 22.88], [3.43, 1.21, 23.83], [0.0, 3.55, 23.86], [5.21, 9.14, 24.66], [4.46, 4.51, 24.65], [4.81, 6.83, 24.82], [1.73, 7.12, 25.15], [2.04, 0.22, 25.44], [1.25, 4.83, 25.39], [0.03, 1.21, 26.19], [3.03, 3.51, 26.22], [5.31, 6.57, 27.03], [4.51, 2.05, 27.29], [3.38, 0.0, 27.4], [0.01, 4.63, 27.37], [2.25, 7.19, 27.42], [1.24, 2.7, 27.5], [3.64, 5.57, 28.29], [0.31, 7.68, 28.54], [5.39, 4.55, 29.56], [4.88, 8.98, 29.24], [1.17, 0.95, 28.96], [1.33, 4.65, 50.39], [6.21, 2.34, 50.33], [4.63, 4.65, 50.69], [4.64, 2.34, 48.34], [3.04, 4.64, 48.32], [1.5, 2.34, 48.31], [1.44, 4.64, 46.12], [6.29, 2.33, 46.12], [4.71, 4.64, 46.12], [4.66, 2.33, 43.92], [3.07, 4.64, 43.92], [1.49, 2.33, 43.91], [1.44, 4.64, 41.71], [6.29, 2.33, 41.71], [4.71, 4.64, 41.71], [4.66, 2.33, 39.51], [3.07, 4.64, 39.51], [1.49, 2.33, 39.51], [1.44, 4.64, 37.3], [6.29, 2.33, 37.3], [4.71, 4.64, 37.3], [4.68, 2.33, 35.09], [3.06, 4.63, 35.12], [1.47, 2.34, 35.08], [1.42, 4.68, 32.92], [6.3, 2.33, 32.81], [4.73, 4.61, 32.95], [4.98, 2.14, 30.12], [3.1, 4.7, 30.85], [1.82, 2.4, 30.92], [1.33, 0.03, 50.39], [6.21, 6.96, 50.33], [4.63, 0.03, 50.69], [4.64, 6.95, 48.34], [3.04, 0.03, 48.32], [1.5, 6.95, 48.31], [1.44, 0.02, 46.12], [6.29, 6.95, 46.12], [4.71, 0.02, 46.12], [4.66, 6.95, 43.92], [3.07, 0.02, 43.92], [1.49, 6.95, 43.91], [1.44, 0.02, 41.71], [6.29, 6.95, 41.71], [4.71, 0.02, 41.71], [4.66, 6.95, 39.51], [3.07, 0.02, 39.51], [1.49, 6.95, 39.51], [1.44, 0.02, 37.3], [6.29, 6.95, 37.3], [4.71, 0.02, 37.3], [4.66, 6.95, 35.12], [3.07, 0.03, 35.12], [1.49, 6.95, 35.11], [1.4, 0.02, 32.95], [6.3, 6.95, 32.91], [4.73, 0.04, 32.93], [4.84, 6.85, 30.62], [3.04, 0.03, 30.91], [1.63, 6.99, 30.75]], "relaxed_positions_A": [[1.66, 7.71, 6.97], [1.9, 0.77, 6.91], [1.38, 5.47, 6.95], [0.05, 1.61, 7.99], [3.03, 4.19, 7.97], [5.17, 7.11, 8.61], [4.44, 2.47, 8.7], [3.27, 0.49, 8.81], [6.4, 5.14, 8.78], [2.02, 7.82, 9.16], [1.23, 3.23, 9.04], [3.46, 6.21, 9.99], [6.43, 8.53, 10.04], [5.22, 4.88, 10.77], [4.45, 0.27, 10.8], [4.76, 2.59, 11.02], [1.67, 2.89, 11.31], [1.99, 5.21, 11.53], [1.25, 0.6, 11.54], [0.0, 6.16, 12.32], [3.02, 8.5, 12.35], [5.2, 2.31, 13.3], [4.46, 6.93, 13.31], [3.22, 4.97, 13.47], [0.0, 0.36, 13.47], [1.98, 3.02, 13.64], [1.25, 7.64, 13.64], [3.43, 1.45, 14.59], [0.0, 3.79, 14.63], [5.2, 0.14, 15.42], [4.46, 4.76, 15.42], [4.79, 7.08, 15.64], [1.66, 7.37, 15.93], [1.98, 0.45, 16.14], [1.25, 5.08, 16.15], [0.0, 1.42, 16.94], [3.02, 3.76, 16.97], [5.2, 6.81, 17.92], [4.46, 2.19, 17.93], [3.22, 0.24, 18.09], [0.0, 4.86, 18.09], [1.98, 7.52, 18.26], [1.25, 2.91, 18.26], [3.43, 5.95, 19.21], [0.0, 8.29, 19.25], [5.2, 4.64, 20.04], [4.46, 0.02, 20.04], [4.79, 2.35, 20.26], [1.66, 2.63, 20.54], [1.98, 4.95, 20.76], [1.25, 0.34, 20.76], [0.0, 5.92, 21.55], [3.02, 8.27, 21.59], [5.2, 2.07, 22.54], [4.46, 6.69, 22.54], [3.22, 4.74, 22.71], [0.0, 0.12, 22.71], [1.98, 2.78, 22.87], [1.25, 7.41, 22.88], [3.43, 1.21, 23.83], [0.0, 3.55, 23.86], [5.21, 9.14, 24.67], [4.46, 4.5, 24.66], [4.81, 6.82, 24.84], [1.72, 7.14, 25.16], [2.03, 0.24, 25.44], [1.25, 4.84, 25.39], [-0.0, 1.25, 26.16], [3.02, 3.52, 26.23], [5.27, 6.61, 27.05], [4.5, 2.06, 27.28], [3.38, 0.01, 27.38], [0.03, 4.7, 27.4], [2.23, 7.2, 27.43], [1.21, 2.72, 27.49], [3.61, 5.59, 28.32], [0.3, 7.78, 28.55], [5.39, 4.57, 29.54], [4.84, 9.01, 29.25], [1.27, 0.99, 28.98], [1.34, 4.66, 50.43], [6.22, 2.35, 50.37], [4.64, 4.66, 50.73], [4.64, 2.35, 48.38], [3.05, 4.66, 48.36], [1.51, 2.35, 48.35], [1.45, 4.66, 46.16], [6.3, 2.35, 46.16], [4.72, 4.66, 46.16], [4.67, 2.35, 43.96], [3.08, 4.66, 43.96], [1.5, 2.35, 43.95], [1.45, 4.66, 41.75], [6.3, 2.35, 41.75], [4.72, 4.66, 41.75], [4.67, 2.35, 39.55], [3.08, 4.66, 39.55], [1.5, 2.35, 39.55], [1.45, 4.66, 37.34], [6.3, 2.35, 37.34], [4.72, 4.66, 37.34], [4.68, 2.35, 35.12], [3.08, 4.65, 35.16], [1.49, 2.35, 35.14], [1.42, 4.68, 32.94], [6.31, 2.34, 32.9], [4.74, 4.63, 32.98], [4.9, 2.17, 30.16], [3.08, 4.72, 30.91], [1.79, 2.41, 30.97], [1.34, 0.04, 50.43], [6.22, 6.97, 50.37], [4.64, 0.04, 50.73], [4.64, 6.97, 48.38], [3.05, 0.04, 48.36], [1.51, 6.97, 48.35], [1.45, 0.04, 46.16], [6.3, 6.97, 46.16], [4.72, 0.04, 46.16], [4.67, 6.97, 43.96], [3.08, 0.04, 43.96], [1.5, 6.97, 43.95], [1.45, 0.04, 41.75], [6.3, 6.97, 41.75], [4.72, 0.04, 41.75], [4.67, 6.97, 39.55], [3.08, 0.04, 39.55], [1.5, 6.97, 39.55], [1.45, 0.04, 37.34], [6.3, 6.97, 37.34], [4.72, 0.04, 37.34], [4.67, 6.97, 35.14], [3.09, 0.04, 35.17], [1.51, 6.97, 35.15], [1.4, 0.03, 32.99], [6.31, 6.96, 32.94], [4.74, 0.05, 32.97], [4.79, 6.87, 30.65], [3.01, 0.02, 30.96], [1.63, 6.99, 30.78]], "largest_force_eV_per_A": 0.025}, "notes_on_the_results": {"warnings": ["PdS's bare levels, and so the dipole, are those of its partly filled plane, and may be far from a real surface's. So may the line-up, where the crystals hardly bond.", "In r²SCAN's narrower gaps the two crystals' bands overlap, so charge that passes between them may make the offsets too small.", "The joined cell has rearranged, moving an atom of Pd in PdS by 3.2 Å, and another search could end elsewhere.", "The crystals have begun to react or mix, and the values include that. These atoms have lost at least half of their shortest bonds to their own crystal, and are bonded to the other: 1 Pd of PdS (from S to Sb)."]}, "run_times": ["structure search with the learned potential PET-MAD and D3 (140 atoms): 425 s on 16 vCPUs (AMD EPYC).", "r²SCAN+rVV10 potentials and edges of a bulk crystal in our DFT code, 2 runs (3 to 16 atoms): 5 to 8 s each on 16 vCPUs (AMD EPYC, Intel Xeon).", "HSE06 band edges of a bulk crystal in our DFT code, 2 runs (3 to 16 atoms): 10 s each on 16 vCPUs (AMD EPYC).", "r²SCAN+rVV10 relaxation of a slab in our DFT code, 5 runs (60 to 140 atoms): 111 to 750 s each on 16 vCPUs (AMD EPYC, Intel Xeon).", "r²SCAN+rVV10 single point of a slab in our DFT code, 5 runs (60 to 140 atoms): 18 to 383 s each on 16 vCPUs (AMD EPYC)."]}